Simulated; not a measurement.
{"material": "amorphous Ga₁₃Ge₁₁Te₇₆", "family": "chalcogenide glasses", "design": {"Ge": 11, "As": 0, "Sb": 0, "Si": 0, "Ga": 13, "chalcogens": {"Te": 100}}, "nominal_atomic_percent": {"Ga": 13, "Ge": 11, "Te": 76.0}, "method": "One small cell of this glass, which a learned potential quenched from the melt. r²SCAN-D3 in the DFT code relaxed the atoms without spin, in a cell whose volume the potential had set, and HSE06 was run on the result. A gap lies between a cell's highest filled and lowest empty levels at Γ. The gap without tail states leaves about four orbitals per hundred atoms out of each band. The formation energy is from the elements' crystals, with no correction. The quench is many orders of magnitude faster than any real melt's, and the glass has no hydrogen or pores, so a deposited film may be denser or lighter. This composition may crystallise or unmix when it is really melted. In tests r²SCAN-D3 lowered the potential's resting cells by 20 to 75 meV/atom, so the potential's structures are approximate.", "check_against_measurements": "None of these values has been checked against measurements.", "atoms_in_the_cell": {"Ga": 10, "Ge": 8, "Te": 59}, "shows_crystalline_order": false, "formation_energy_ev_per_atom": -0.045, "r2scan_gap_ev": 0.21, "r2scan_gap_without_tail_states_ev": 0.886, "hse06_gap_ev": 0.348, "hse06_gap_without_tail_states_ev": 1.207, "relaxation": {"converged": true, "steps": 21, "energy_change_ev": -3.36, "largest_force_left_ev_per_angstrom": 0.036}, "structure_from_the_learned_potential": {"cubic_cell_side_angstrom": 13.941, "positions_angstrom": {"Ga": [[6.065, 4.338, 13.329], [13.807, 7.065, 9.931], [12.028, 7.042, 6.6], [9.701, 12.174, 0.028], [8.981, 12.25, 7.817], [12.678, 13.625, 8.848], [13.238, 13.367, 0.799], [6.202, 1.438, 1.097], [5.599, 2.7, 9.794], [2.231, 1.041, 9.717]], "Ge": [[3.688, 7.556, 5.486], [13.309, 3.091, 10.916], [10.402, 9.771, 4.58], [5.028, 5.373, 2.536], [10.189, 8.15, 13.579], [2.614, 4.447, 11.702], [10.303, 3.551, 6.461], [7.573, 9.982, 12.379]], "Te": [[1.268, 6.305, 2.565], [5.13, 8.985, 12.298], [5.284, 10.195, 2.836], [13.255, 2.352, 3.566], [7.46, 4.129, 3.702], [1.864, 6.957, 11.627], [12.478, 5.324, 0.466], [6.463, 13.045, 7.871], [6.728, 6.654, 0.469], [12.51, 10.08, 3.025], [10.214, 13.285, 5.742], [9.511, 5.774, 0.452], [10.592, 3.313, 3.859], [5.345, 5.087, 10.943], [11.896, 5.471, 10.708], [9.375, 7.415, 3.967], [3.661, 10.764, 10.759], [0.244, 12.392, 7.108], [4.645, 2.942, 7.335], [8.509, 9.635, 7.697], [12.057, 6.583, 3.999], [11.82, 1.625, 0.405], [7.925, 2.566, 13.42], [2.604, 13.788, 7.413], [0.475, 6.531, 7.452], [9.761, 0.241, 1.695], [1.605, 3.605, 9.338], [3.642, 11.518, 4.619], [2.289, 11.029, 0.805], [7.73, 12.7, 12.13], [1.921, 9.45, 5.229], [0.359, 2.971, 6.031], [1.889, 13.712, 0.438], [9.401, 8.58, 11.125], [0.688, 3.269, 13.316], [8.648, 11.702, 4.144], [13.107, 12.719, 3.37], [3.367, 7.148, 1.006], [4.233, 7.096, 7.999], [0.193, 0.027, 11.008], [4.174, 3.227, 0.9], [1.197, 10.336, 12.116], [5.769, 12.916, 0.245], [12.797, 8.052, 13.887], [13.319, 9.653, 9.869], [2.866, 5.158, 4.574], [6.111, 5.29, 7.058], [8.208, 2.398, 9.77], [4.349, 0.918, 11.19], [11.627, 9.649, 6.982], [10.444, 12.77, 9.88], [12.234, 2.19, 7.777], [5.777, 10.376, 8.202], [6.046, 8.045, 4.396], [8.199, 2.068, 7.045], [8.633, 9.896, 0.995], [6.698, 1.518, 3.684], [9.956, 5.846, 7.63], [12.083, 11.614, 13.152]]}}, "structure_relaxed_by_dft": {"cubic_cell_side_angstrom": 13.941, "positions_angstrom": {"Ga": [[5.996, 4.222, 13.246], [13.845, 7.282, 10.084], [12.162, 7.092, 6.637], [9.617, 12.372, 0.204], [8.967, 12.355, 7.844], [12.839, 12.33, 9.472], [13.171, 13.679, 0.991], [6.319, 1.359, 1.035], [5.493, 2.407, 9.84], [2.137, 0.826, 9.983]], "Ge": [[3.512, 7.457, 5.371], [13.144, 2.668, 11.074], [10.71, 10.012, 4.623], [5.214, 5.444, 2.484], [10.048, 8.26, 13.618], [2.323, 4.546, 11.409], [10.43, 3.508, 6.653], [7.564, 10.168, 12.239]], "Te": [[1.398, 5.23, 2.416], [5.25, 9.105, 11.716], [5.24, 10.116, 2.762], [13.233, 2.734, 3.546], [7.485, 4.003, 3.628], [1.937, 7.107, 11.699], [12.601, 5.746, 13.791], [6.46, 13.072, 7.42], [6.696, 6.564, 0.354], [12.872, 10.566, 3.216], [10.237, 13.569, 5.748], [9.533, 5.799, 0.382], [10.47, 3.591, 4.004], [4.962, 4.801, 10.911], [11.951, 5.677, 11.008], [9.82, 7.752, 3.748], [4.199, 10.936, 9.853], [0.07, 12.541, 7.146], [4.561, 2.719, 7.389], [8.682, 9.7, 7.726], [12.47, 6.959, 4.015], [11.662, 1.795, 0.312], [7.985, 2.528, 13.282], [2.628, 13.272, 7.854], [0.538, 6.766, 7.66], [9.782, 0.406, 1.907], [1.292, 3.319, 9.317], [3.329, 11.14, 4.416], [1.833, 10.925, 0.675], [7.747, 12.852, 12.172], [1.516, 9.056, 4.529], [0.294, 3.027, 6.085], [1.873, 13.632, 0.682], [9.508, 8.849, 11.115], [1.06, 3.038, 13.12], [8.853, 11.788, 4.151], [12.993, 13.323, 3.636], [3.297, 6.852, 1.159], [4.208, 7.061, 7.883], [0.06, 13.829, 11.263], [4.309, 3.11, 0.97], [1.731, 10.374, 11.834], [5.835, 12.783, 0.335], [12.555, 8.533, 0.229], [13.119, 9.857, 10.648], [3.009, 4.925, 4.639], [5.989, 5.083, 7.081], [8.125, 2.383, 9.91], [4.277, 0.761, 11.395], [11.525, 9.717, 7.154], [10.365, 13.203, 9.866], [12.193, 1.753, 7.501], [5.692, 10.404, 7.531], [5.937, 7.898, 4.318], [8.132, 2.32, 7.093], [8.396, 9.998, 0.865], [6.767, 1.402, 3.66], [10.208, 5.82, 7.813], [12.034, 11.73, 13.549]]}}, "run_times": ["a learned potential's quench at 0.5 K/ps in LAMMPS, 4 melts to a run, 4 runs (400 atoms): 6,871 to 7,985 s each on 4 vCPUs (AMD EPYC).", "a learned potential's quench of 6 small cells in LAMMPS (79 atoms): 174 s on 4 vCPUs (AMD EPYC).", "r²SCAN-D3 relaxation, 6 runs (76 to 79 atoms): 223 to 558 s each on 16 vCPUs (AMD EPYC).", "r²SCAN-D3 single point, 6 runs (76 to 79 atoms): 10 to 18 s each on 16 vCPUs (AMD EPYC, Intel Xeon).", "HSE06 single point, 6 runs (76 to 79 atoms): 32 to 75 s each on 16 vCPUs (AMD EPYC, Intel Xeon)."]}